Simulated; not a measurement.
{"formula": "Al2SbSe4", "space_group": "P4/nnc", "property": "Bader charges", "method": {"name": "r²SCAN+rVV10, with Bader's analysis of the density", "program": "our DFT code", "known_error": "In our tests on over 100 crystals, our DFT code's and VASP's mean charges of an element differed by 0.01 e in the median, and by about 0.3 e at most, in perchlorates, where our DFT code's match a calculation with all the electrons."}, "notes": ["A Bader charge is not an oxidation state: in a salt it's usually smaller, and in an alloy it also counts how the atoms share the space.", "Our own script averages the atoms' charges, and gives any maximum of the density on a bond between two like atoms of a non-metal or metalloid to those atoms.", "The values leave out spin–orbit coupling.", "The remaining notes are on the crystal's structure and ground state.", "The gap in r²SCAN+rVV10 is typically 20 to 30% too narrow, by our tests.", "With spin–orbit coupling a gap in r²SCAN+rVV10 is usually too narrow, so it needn't be nearer the real one than the gap without."], "caution": "The crystal's structure or ground state is in some doubt; see the notes after the results.", "values": {"mean_charges_e": {"Al": 2.22, "Sb": 0.76, "Se": -1.3}, "mean_basin_volumes_Å3": {"Al": 6.1, "Sb": 28.0, "Se": 35.5}}, "structure": {"origin_choice": 2, "cell": {"a": 7.705, "c": 12.437}, "sites": [["Al", "4c", 0.25, 0.75, 0.75], ["Al", "4d", 0.25, 0.75, 0], ["Sb", "4e", 0.25, 0.25, 0.1278], ["Se", "16k", 0.0853, 0.5787, 0.6258]], "relaxed_in": "r²SCAN+rVV10", "starting_structure": "a guess, made by putting other elements into another crystal's structure, and relaxing or resizing it with learned potentials"}, "ground_state": {"method": "r²SCAN+rVV10", "program": "our DFT code", "energy_above_hull_meV_per_atom": 0, "magnetic_order": "none"}, "notes_on_the_results": {"notes": ["The remaining notes are on the crystal's structure and ground state.", "The ground state's band edges weren't searched for again with spin–orbit coupling, so its gap with that may be too wide."]}, "run_times": {"this_property": ["Our DFT code, r²SCAN+rVV10 single point with Bader charges (28 atoms, 75 k-points): 25 s on 16 vCPUs (AMD EPYC)."]}}